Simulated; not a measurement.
{"material": "P6₃/mmc La(0001) on R-3m Al₄C₃(0001)", "family": "metals on semiconductors and insulators", "design": {"substrate": "Al4C3", "film": "La", "fit": 1}, "method": "One abrupt interface between two stoichiometric slabs in vacuum, at 0 K, with the film strained to the substrate. Indices are on the axes of each space group's standard setting. Each crystal was relaxed beforehand in r²SCAN+rVV10 in VASP. The learned potential PET-MAD ranked its faces and endings, and with D3 chose the arrangement, and but for magnetic metals and some other magnets set the film's thinning and inner displacements and each slab's far face, which DFT holds as they are. r²SCAN+rVV10 in our DFT code (PAW, 480 eV, dipole correction) relaxed up to 6 Å on each side of the interface, and the same atoms of each slab alone, for up to three pairs of endings. The values are those of the pair with the highest work of separation less the cost of its two cuts, which is the potential's less what the bare slabs gain in DFT. Band edges are those of the unstrained bulk crystals in HSE06, plus any spin–orbit shift from r²SCAN in VASP, lined up by the atoms' potentials in each slab's middle, and followed to the interface along any field there.", "check_against_measurements": {"summary": "The barriers were compared with published measurements on 249 pairs, whatever face was measured and with a pair's two barriers related by its measured gap, and were 0.45 eV off for electrons and 0.53 for holes (root mean square), with the largest misses on wide gaps. Their differences between two substrates under one metal beat predicting none, though for electrons only narrowly without the gaps of over 5 eV, but those between two metals on one substrate didn't: they were 0.44 eV off against 0.38, though 70% of those measured at 0.2 eV or more had the right sign. The works were compared with those of 62 pairs, mostly from liquid drops on ceramics or glass and then raised by 28% (the median by which the solid metals' calculated surface energies exceed their liquids' measured surface tensions), and were 0.76 J/m² too high on average, most of all on nitrides, SiC and diamond, and their differences were worse than predicting none (1.04 against 0.54 J/m²). The dipole is unchecked. Where two metals' barriers were calculated to differ by 0.65 eV or more, the measured difference was typically a third of that, so a ranking of metals is the calculation's, and may not hold in real contacts. The 25 electron barriers that were calculated at 0.6 eV or less, with 1.5 eV or more for holes, were 0.5 eV too low on average. About a fifth of the library was added after this comparison: most of its magnets, ordered alloys and semimetals, every crystal of over 24 atoms, and those with Pr, Nd or a noble gas. Eleven electron barriers with those metals, seven of them Cr's, were then 0.77 eV off, or 0.43 without Cr on BN, which was 2.2 eV too low. Three more were stopped unfinished.", "properties": {"electron barrier": {"bar": "missed, with an error in a change of substrate of 0.63 eV, against a bar of 0.40 and 1.31 for predicting no change", "least_change_taken_as_resolved": "0.65 eV"}, "hole barrier": {"bar": "missed, with an error in a change of substrate of 0.80 eV, against a bar of 0.40 and 1.71 for predicting no change", "least_change_taken_as_resolved": "0.8 eV"}}, "failed": {"a barrier's change between two metals on one substrate": "an error of 0.44 eV, against a bar of 0.40 and 0.38 for predicting no change", "work of separation": "an error in a change of 1.04 J/m², against a bar of 0.45 and 0.54 for predicting no change"}}, "known_limit": "Against measurements of liquid metals on crystals with a gap, this method's works of separation did worse than predicting no change. They are those of ideal, clean faces, and can be many times the measured ones, above all on diamond, SiC and nitrides. Our DFT code often warns that a k-mesh, which is shifted off Γ, lacks the crystal's symmetry. For 107 bulk crystals with that warning, the HSE06 gaps were within 0.1 eV of VASP's. Its effect on the slabs is untested.", "warnings": ["Nothing tests how far the two crystals would react in time, or whether this interface could be grown. Other faces, endings or oxygen contents can give very different values."], "substrate": {"formula": "Al4C3", "space_group": "R-3m", "lattice_lengths_A": [3.33, 3.33, 24.898], "face": "(0001)", "cells_in_the_ending": 1, "outer_planes_before_relaxing": "Al, C at 0.3 Å, Al at 2.2 Å", "on_the_relaxed_bare_face": "each element's outermost atom lies at a depth of 0.0 Å for Al and 0.2 Å for C", "hse06_gap_eV": 2.14, "r2scan_rvv10_gap_without_spin_orbit_coupling_eV": 1.67, "spin_orbit_coupling_included": false, "bare_ionisation_energy_eV": 4.65, "bare_electron_affinity_eV": 2.5}, "film": {"formula": "La", "space_group": "P6_3/mmc", "lattice_lengths_A": [3.75, 3.75, 11.956], "face": "(0001)", "cells_in_the_ending": 1, "outer_planes_before_relaxing": "La, La at 3.0 Å", "note": "The lattice lengths are the unstrained crystal's, and the bare levels the strained film's.", "bare_work_function_eV": 3.35}, "fit": "7 cells of La(0001) on 9 of Al₄C₃(0001), with [1-540] along [1-210], in 86.5 Å² and 217 atoms; the film is strained by +0.7% and +0.7% in the plane and −0.7% along its normal", "values": {"electron_barrier_eV": 0.33, "hole_barrier_eV": 1.82, "work_of_separation_J_per_m2": 1.19, "shortest_distance_across_A": 2.83, "interface_dipole_eV": 0.52}, "standard_errors": {}, "definitions": {"electron_barrier_eV": "The substrate's conduction edge less the Fermi level.", "hole_barrier_eV": "The Fermi level less the substrate's valence edge.", "work_of_separation_J_per_m2": "The energy to part the interface into two relaxed slabs, with the film still strained.", "shortest_distance_across_A": "The shortest distance between an atom of the substrate and one of the film.", "interface_dipole_eV": "How far joining raises the film's levels against the substrate's, from where a common vacuum level puts them."}, "search": ["the learned potential PET-MAD, with D3's dispersion, relaxed 32 placings, and has a work of separation of 1.25 J/m² for this one", "Al₄C₃ ends, before relaxing and in one cell of its face, in Al, C at 0.3 Å, Al at 2.2 Å", "La ends, before relaxing and in one cell of its face, in La, La at 3.0 Å"], "other_endings": [], "bonding": "shortest distance across 2.83 Å (La–Al, the film's atom first); contacts within 1.17 times their covalent radii and 0.7 Å of both atoms' shortest: La–Al 22.0 per nm² at 2.83–3.31 Å, La–C 10.4 per nm² at 2.87–3.18 Å", "structure": {"cell_A": [[9.991, 0.0, 0.0], [-4.996, 8.653, 0.0], [0.0, 0.0, 48.0]], "symbols": "Al C Al C Al C Al Al C Al C Al C Al Al C Al C Al C Al Al C Al C Al C Al Al C Al C Al C Al Al C Al C Al C Al Al C Al C Al C Al Al C Al C Al C Al Al C Al C Al C Al Al C Al C Al C Al Al C Al C Al C Al Al C Al C Al C Al Al C Al C Al C Al Al C Al C Al C Al Al C Al C Al C Al Al C Al C Al C Al Al C Al C Al C Al Al C Al C Al C Al Al C Al C Al C Al Al C Al C Al C Al Al C Al C Al C Al Al C Al C Al C Al Al C Al C Al C Al Al C Al C Al C Al Al C Al C Al C Al Al C Al C Al C Al Al C Al C Al C Al La La La La La La La La La La La La La La La La La La La La La La La La La La La La", "substrate_atoms": 189, "positions_from_the_learned_potential_A": [[-0.0, 1.92, 6.91], [4.99, 8.65, 7.15], [5.0, 8.65, 9.09], [-0.0, 1.92, 10.09], [1.67, 0.96, 11.07], [1.67, 0.96, 12.98], [-0.0, 1.92, 13.32], [1.67, 0.96, 15.14], [0.0, 1.92, 15.48], [0.0, 1.92, 17.39], [1.67, 0.96, 18.38], [1.67, 2.88, 19.37], [1.67, 2.88, 21.28], [1.67, 0.96, 21.62], [3.33, 0.0, 23.44], [1.67, 0.96, 23.78], [1.68, 0.97, 25.69], [9.99, 0.0, 26.84], [0.0, 2.09, 27.6], [0.03, 1.92, 29.56], [-1.63, 2.9, 29.86], [-1.67, 4.8, 6.91], [8.32, 2.88, 7.15], [8.33, 2.88, 9.09], [-1.67, 4.8, 10.09], [0.0, 3.84, 11.07], [-0.0, 3.85, 12.98], [-1.67, 4.81, 13.32], [-0.0, 3.85, 15.14], [-1.67, 4.81, 15.48], [-1.67, 4.81, 17.39], [-0.0, 3.85, 18.38], [-0.0, 5.77, 19.37], [-0.0, 5.77, 21.28], [-0.0, 3.85, 21.62], [1.67, 2.88, 23.44], [0.0, 3.85, 23.78], [-0.01, 3.89, 25.66], [-1.67, 2.92, 26.68], [-1.68, 4.81, 27.67], [-1.68, 4.85, 29.65], [6.56, 5.74, 29.78], [-3.33, 7.69, 6.91], [6.66, 5.76, 7.15], [6.66, 5.76, 9.09], [-3.33, 7.69, 10.09], [-1.66, 6.73, 11.07], [-1.67, 6.73, 12.98], [-3.33, 7.69, 13.32], [-1.67, 6.73, 15.14], [-3.33, 7.69, 15.48], [-3.33, 7.69, 17.39], [-1.67, 6.73, 18.38], [-1.67, 8.65, 19.37], [-1.67, 8.65, 21.28], [-1.67, 6.73, 21.62], [-0.0, 5.77, 23.44], [-1.67, 6.73, 23.78], [-1.63, 6.72, 25.66], [6.66, 5.75, 26.7], [-3.19, 7.61, 27.61], [-3.35, 7.68, 29.56], [9.99, 0.0, 29.11], [3.33, 1.92, 6.91], [-1.67, 8.65, 7.15], [-1.66, 8.65, 9.09], [3.33, 1.92, 10.09], [5.0, 0.96, 11.07], [5.0, 0.96, 12.98], [3.33, 1.92, 13.32], [5.0, 0.96, 15.14], [3.33, 1.92, 15.48], [3.33, 1.92, 17.39], [5.0, 0.96, 18.38], [5.0, 2.88, 19.37], [5.0, 2.88, 21.28], [5.0, 0.96, 21.62], [6.66, 0.0, 23.44], [5.0, 0.96, 23.78], [5.01, 0.96, 25.67], [-1.64, 8.64, 26.68], [3.39, 1.9, 27.66], [3.39, 1.87, 29.59], [1.75, 2.81, 29.78], [1.66, 4.8, 6.91], [1.66, 2.88, 7.15], [1.67, 2.88, 9.09], [1.67, 4.8, 10.09], [3.33, 3.84, 11.07], [3.33, 3.85, 12.98], [1.67, 4.81, 13.32], [3.33, 3.85, 15.14], [1.67, 4.81, 15.48], [1.67, 4.81, 17.39], [3.33, 3.85, 18.38], [3.33, 5.77, 19.37], [3.33, 5.77, 21.28], [3.33, 3.85, 21.62], [5.0, 2.88, 23.44], [3.33, 3.85, 23.78], [3.31, 3.84, 25.67], [1.68, 2.9, 26.7], [1.67, 4.8, 27.67], [1.64, 4.77, 29.65], [0.0, 5.78, 29.79], [-0.0, 7.69, 6.91], [-0.0, 5.76, 7.15], [0.0, 5.76, 9.09], [-0.0, 7.69, 10.09], [1.67, 6.73, 11.07], [1.67, 6.73, 12.98], [-0.0, 7.69, 13.32], [1.67, 6.73, 15.14], [0.0, 7.69, 15.48], [0.0, 7.69, 17.39], [1.67, 6.73, 18.38], [1.67, 8.65, 19.37], [1.67, 8.65, 21.28], [1.67, 6.73, 21.62], [3.33, 5.77, 23.44], [1.67, 6.73, 23.78], [1.63, 6.71, 25.66], [-0.0, 5.77, 26.72], [0.01, 7.7, 27.67], [0.04, 7.7, 29.65], [-1.67, 8.63, 29.86], [6.66, 1.92, 6.91], [1.66, 8.65, 7.15], [1.67, 8.65, 9.09], [6.66, 1.92, 10.09], [8.33, 0.96, 11.07], [8.33, 0.96, 12.98], [6.66, 1.92, 13.32], [8.33, 0.96, 15.14], [6.66, 1.92, 15.48], [6.66, 1.92, 17.39], [8.33, 0.96, 18.38], [8.33, 2.88, 19.37], [8.33, 2.88, 21.28], [8.33, 0.96, 21.62], [9.99, 0.0, 23.44], [8.33, 0.96, 23.78], [8.31, 0.97, 25.69], [6.64, 0.01, 26.7], [6.65, 1.99, 27.66], [6.68, 2.01, 29.6], [5.0, 2.89, 29.97], [4.99, 4.8, 6.91], [4.99, 2.88, 7.15], [5.0, 2.88, 9.09], [5.0, 4.8, 10.09], [6.66, 3.84, 11.07], [6.66, 3.85, 12.98], [5.0, 4.81, 13.32], [6.66, 3.85, 15.14], [5.0, 4.81, 15.48], [5.0, 4.81, 17.39], [6.66, 3.85, 18.38], [6.66, 5.77, 19.37], [6.66, 5.77, 21.28], [6.66, 3.85, 21.62], [8.33, 2.88, 23.44], [6.66, 3.85, 23.78], [6.66, 3.87, 25.67], [4.99, 2.89, 26.68], [4.95, 4.77, 27.66], [4.91, 4.8, 29.6], [3.3, 5.8, 29.86], [3.33, 7.69, 6.91], [3.33, 5.76, 7.15], [3.33, 5.76, 9.09], [3.33, 7.69, 10.09], [5.0, 6.73, 11.07], [5.0, 6.73, 12.98], [3.33, 7.69, 13.32], [5.0, 6.73, 15.14], [3.33, 7.69, 15.48], [3.33, 7.69, 17.39], [5.0, 6.73, 18.38], [5.0, 8.65, 19.37], [5.0, 8.65, 21.28], [5.0, 6.73, 21.62], [6.66, 5.77, 23.44], [5.0, 6.73, 23.78], [4.99, 6.72, 25.69], [3.3, 5.76, 26.68], [3.19, 7.61, 27.6], [3.32, 7.73, 29.57], [6.68, 0.12, 29.77], [5.76, 0.89, 41.09], [7.19, 2.54, 38.34], [5.0, 2.92, 35.68], [6.75, 2.17, 32.61], [2.91, 3.37, 41.09], [4.34, 5.02, 38.34], [2.09, 5.16, 35.24], [4.75, 4.77, 32.62], [-2.8, 8.31, 41.09], [3.62, 1.31, 38.34], [1.19, 1.58, 35.18], [3.49, 1.75, 32.62], [0.05, 5.84, 41.09], [1.48, 7.49, 38.34], [-0.49, 7.93, 35.25], [1.49, 7.1, 32.28], [-0.66, 2.13, 41.09], [0.77, 3.78, 38.34], [-1.59, 4.33, 35.24], [0.38, 3.83, 32.26], [3.62, 7.07, 41.09], [0.06, 0.07, 38.34], [8.06, 0.32, 35.16], [0.02, 0.03, 31.89], [6.48, 4.6, 41.09], [-2.08, 6.25, 38.34], [5.74, 6.88, 35.17], [-1.88, 6.43, 32.27]], "relaxed_positions_A": [[-0.0, 1.92, 6.91], [4.99, 8.65, 7.15], [5.0, 8.65, 9.09], [0.0, 1.92, 10.09], [1.67, 0.96, 11.07], [1.67, 0.96, 12.98], [0.0, 1.92, 13.32], [1.67, 0.96, 15.14], [0.0, 1.92, 15.48], [0.0, 1.92, 17.39], [1.67, 0.96, 18.38], [1.67, 2.88, 19.37], [1.67, 2.88, 21.28], [1.67, 0.96, 21.62], [3.33, 0.0, 23.44], [1.67, 0.96, 23.78], [1.68, 0.96, 25.71], [9.99, -0.0, 26.79], [0.02, 2.08, 27.64], [0.03, 1.91, 29.56], [-1.61, 2.89, 29.91], [-1.67, 4.8, 6.91], [8.32, 2.88, 7.15], [8.33, 2.88, 9.09], [-1.67, 4.8, 10.09], [0.0, 3.84, 11.07], [0.0, 3.85, 12.98], [-1.67, 4.81, 13.32], [0.0, 3.85, 15.14], [-1.67, 4.81, 15.48], [-1.67, 4.81, 17.39], [0.0, 3.85, 18.38], [0.0, 5.77, 19.37], [0.0, 5.77, 21.28], [0.0, 3.85, 21.62], [1.67, 2.88, 23.44], [0.0, 3.85, 23.78], [-0.01, 3.89, 25.68], [-1.66, 2.91, 26.67], [-1.68, 4.82, 27.71], [-1.68, 4.84, 29.67], [6.57, 5.76, 29.91], [-3.33, 7.69, 6.91], [6.66, 5.76, 7.15], [6.66, 5.76, 9.09], [-3.33, 7.69, 10.09], [-1.66, 6.73, 11.07], [-1.67, 6.73, 12.98], [-3.33, 7.69, 13.32], [-1.67, 6.73, 15.14], [-3.33, 7.69, 15.48], [-3.33, 7.69, 17.39], [-1.67, 6.73, 18.38], [-1.67, 8.65, 19.37], [-1.67, 8.65, 21.28], [-1.67, 6.73, 21.62], [0.0, 5.77, 23.44], [-1.67, 6.73, 23.78], [-1.62, 6.72, 25.68], [6.67, 5.75, 26.67], [-3.21, 7.61, 27.64], [-3.36, 7.68, 29.56], [9.98, -0.0, 29.2], [3.33, 1.92, 6.91], [-1.67, 8.65, 7.15], [-1.66, 8.65, 9.09], [3.33, 1.92, 10.09], [5.0, 0.96, 11.07], [5.0, 0.96, 12.98], [3.33, 1.92, 13.32], [5.0, 0.96, 15.14], [3.33, 1.92, 15.48], [3.33, 1.92, 17.39], [5.0, 0.96, 18.38], [5.0, 2.88, 19.37], [5.0, 2.88, 21.28], [5.0, 0.96, 21.62], [6.66, 0.0, 23.44], [5.0, 0.96, 23.78], [5.0, 0.95, 25.69], [-1.64, 8.64, 26.68], [3.37, 1.91, 27.7], [3.39, 1.87, 29.62], [1.73, 2.81, 29.91], [1.66, 4.8, 6.91], [1.66, 2.88, 7.15], [1.67, 2.88, 9.09], [1.67, 4.8, 10.09], [3.33, 3.84, 11.07], [3.33, 3.85, 12.98], [1.67, 4.81, 13.32], [3.33, 3.85, 15.14], [1.67, 4.81, 15.48], [1.67, 4.81, 17.39], [3.33, 3.85, 18.38], [3.33, 5.77, 19.37], [3.33, 5.77, 21.28], [3.33, 3.85, 21.62], [5.0, 2.88, 23.44], [3.33, 3.85, 23.78], [3.32, 3.84, 25.69], [1.68, 2.9, 26.67], [1.67, 4.78, 27.71], [1.65, 4.77, 29.67], [0.01, 5.77, 29.86], [-0.0, 7.69, 6.91], [-0.0, 5.76, 7.15], [0.0, 5.76, 9.09], [0.0, 7.69, 10.09], [1.67, 6.73, 11.07], [1.67, 6.73, 12.98], [0.0, 7.69, 13.32], [1.67, 6.73, 15.14], [0.0, 7.69, 15.48], [0.0, 7.69, 17.39], [1.67, 6.73, 18.38], [1.67, 8.65, 19.37], [1.67, 8.65, 21.28], [1.67, 6.73, 21.62], [3.33, 5.77, 23.44], [1.67, 6.73, 23.78], [1.63, 6.7, 25.68], [-0.0, 5.77, 26.69], [0.01, 7.71, 27.71], [0.03, 7.7, 29.67], [-1.69, 8.62, 29.91], [6.66, 1.92, 6.91], [1.66, 8.65, 7.15], [1.67, 8.65, 9.09], [6.66, 1.92, 10.09], [8.33, 0.96, 11.07], [8.33, 0.96, 12.98], [6.66, 1.92, 13.32], [8.33, 0.96, 15.14], [6.66, 1.92, 15.48], [6.66, 1.92, 17.39], [8.33, 0.96, 18.38], [8.33, 2.88, 19.37], [8.33, 2.88, 21.28], [8.33, 0.96, 21.62], [9.99, 0.0, 23.44], [8.33, 0.96, 23.78], [8.32, 0.97, 25.71], [6.64, 0.0, 26.67], [6.66, 1.96, 27.7], [6.69, 2.0, 29.62], [5.0, 2.88, 29.98], [4.99, 4.8, 6.91], [4.99, 2.88, 7.15], [5.0, 2.88, 9.09], [5.0, 4.8, 10.09], [6.66, 3.84, 11.07], [6.66, 3.85, 12.98], [5.0, 4.81, 13.32], [6.66, 3.85, 15.14], [5.0, 4.81, 15.48], [5.0, 4.81, 17.39], [6.66, 3.85, 18.38], [6.66, 5.77, 19.37], [6.66, 5.77, 21.28], [6.66, 3.85, 21.62], [8.33, 2.88, 23.44], [6.66, 3.85, 23.78], [6.66, 3.86, 25.69], [5.0, 2.88, 26.67], [4.97, 4.78, 27.7], [4.93, 4.8, 29.63], [3.31, 5.8, 29.91], [3.33, 7.69, 6.91], [3.33, 5.76, 7.15], [3.33, 5.76, 9.09], [3.33, 7.69, 10.09], [5.0, 6.73, 11.07], [5.0, 6.73, 12.98], [3.33, 7.69, 13.32], [5.0, 6.73, 15.14], [3.33, 7.69, 15.48], [3.33, 7.69, 17.39], [5.0, 6.73, 18.38], [5.0, 8.65, 19.37], [5.0, 8.65, 21.28], [5.0, 6.73, 21.62], [6.66, 5.77, 23.44], [5.0, 6.73, 23.78], [4.99, 6.72, 25.71], [3.31, 5.76, 26.68], [3.19, 7.62, 27.64], [3.32, 7.72, 29.57], [6.69, 0.09, 29.9], [5.79, 0.85, 41.22], [7.22, 2.5, 38.47], [4.93, 2.88, 35.58], [6.77, 2.05, 32.49], [2.93, 3.32, 41.22], [4.36, 4.97, 38.47], [2.14, 5.21, 35.42], [4.8, 4.77, 32.51], [-2.77, 8.27, 41.22], [3.65, 1.27, 38.47], [1.2, 1.61, 35.42], [3.47, 1.76, 32.53], [0.08, 5.8, 41.22], [1.51, 7.45, 38.47], [-0.7, 7.91, 35.45], [1.54, 7.06, 32.39], [-0.63, 2.09, 41.22], [0.8, 3.74, 38.47], [-1.62, 4.22, 35.43], [0.33, 3.82, 32.4], [3.65, 7.03, 41.22], [0.08, 0.03, 38.47], [7.92, 0.38, 35.47], [0.05, 0.04, 32.03], [6.5, 4.56, 41.22], [-2.06, 6.21, 38.47], [5.65, 6.76, 35.46], [-1.84, 6.51, 32.38]], "largest_force_eV_per_A": 0.067}, "run_times": ["structure search with the learned potential PET-MAD and D3 (217 atoms): 786 s on 16 vCPUs (AMD EPYC).", "r²SCAN+rVV10 potentials and edges of a bulk crystal in our DFT code (7 atoms): 5 s on 16 vCPUs (AMD EPYC).", "HSE06 band edges of a bulk crystal in our DFT code (7 atoms): 17 s on 16 vCPUs (AMD EPYC).", "r²SCAN+rVV10 relaxation of a slab in our DFT code, 2 runs (189 to 217 atoms): 202 to 2,974 s each on 16 vCPUs (Intel Xeon).", "r²SCAN+rVV10 single point of a slab in our DFT code, 2 runs (189 to 217 atoms): 179 to 342 s each on 16 vCPUs (AMD EPYC, Intel Xeon).", "r²SCAN+rVV10 relaxation of a slab in our DFT code (28 atoms): 156 s on 16 vCPUs (Intel Xeon).", "r²SCAN+rVV10 single point of a slab in our DFT code (28 atoms): 145 s on 16 vCPUs (Intel Xeon)."]}